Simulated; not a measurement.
{"reaction": "Ir(acac)(CO)2 + HCOOH → Ir(HCOO)(CO)2 + Hacac", "what": "Protolysis in the gas: the HCOO of HCOOH takes the place of acac on Ir, and that leaves with its H.", "abbreviations": {"Hacac": "acetylacetone (enol), C5H8O2", "acac": "acetylacetonate, C5H7O2", "HCOO": "formate"}, "about": "One reaction of two uncharged molecules in the gas. The first is a precursor for atomic layer or chemical vapour deposition, a fragment of one or the product of its earlier exchanges, and the other a co-reactant, etchant, by-product or radical that it may meet. Such reactions run where doses overlap, and are only analogues of those on a surface. The reaction was listed by rule, so the same pair may react faster in another way, and its molecules may never have been made. Each is taken as a monomer, though some, such as BH3 and many of Al's, dimerise. Formulas show which atoms are joined, and no multiple bonds.", "method": {"program": "PySCF 2.15.1, in Gaussian basis sets with density fitting. Elements beyond Kr have scalar-relativistic core potentials, and lighter ones no relativity.", "search": "The learned potential OrbMol-v2 searched each molecule's shapes, conformers and spins. It sought the path from random guesses with the bonds half made, and by drawing the free molecules together, and followed each saddle down on both sides. Isomers of one complex are taken to interconvert freely.", "structures": "The lowest few forms of each molecule and the lowest path's saddles were relaxed in ωB97X-D3(BJ), in def2-TZVP with def2-SVP on C and H. So were that path's intermediates, and the reactants' complex and the deepest one where the potential binds them by over 34 kJ/mol, in one whole spin. That functional also gave the harmonic vibrations (by finite differences), the dipoles, the Mayer bond orders and the Hirshfeld charges, whose free atoms are spherical, spin-restricted Hartree–Fock ones.", "energies": "Single points on those structures in def2-TZVPD, with no counterpoise correction. ωB97M-V is the main method, and each molecule has the spin that is lowest in it. Open shells are unrestricted, and so is a singlet saddle, pair's complex or molecule with a partly filled d shell, where ωB97X-D3(BJ) finds that lower. Those states were tested for stability only in that functional, from which the others start. The d⁰ molecules of Cr, Ru and Os were tested too, unless a doubt says otherwise, but are taken as open shells only where all four functionals prefer that by 8 kJ/mol or more, since exact exchange favours it. Other singlet molecules are restricted and untested. r²SCAN has no exact exchange, and usually puts barriers too low. Spin–orbit coupling is left out, but for the levels of free O, OH and halogen atoms, which are from separate first-order PBE0 runs in our DFT code.", "thermal_terms": "Ideal gases at 1 bar, of rigid rotors with unscaled harmonic vibrations, each in one conformer. The entropy of modes under about 100 cm⁻¹ is damped by Grimme's formula. All the methods share these terms.", "rates": "Transition-state theory from the free reactants over each saddle, with Eckart's tunnelling. That is in series with their meeting, as hard spheres 5 Å across, and with the products' parting, by detailed balance with such a meeting (or for a single product, with its falling apart at kT/h). They're forward rates, in the limit of high pressure, with any complex in a steady state. An error of 10 kJ/mol changes one eightfold at 300 °C. The shared entropies' error can be tenfold too, and isn't in the spread."}, "known_errors": ["Against measurements on small molecules, ωB97M-V missed three of our five marks. Its reaction enthalpies are off by 7 kJ/mol on average (8%) in 27 cases with no transition metal, which passed, and by 20 (24%) in 14 with one, which missed. Its 16 rates of abstraction are off threefold on average, which passed. Its 12 other rates are off twentyfold, and their changes between like cases by 106%, which missed. The worst are its only two of transition metals: Ti(NMe2)4 with NH3 is ten million times too slow, for no known reason, and Fe(CO)4 with H2, which changes spin, 20,000 times too fast. Its 20 activation energies are off by 7 kJ/mol (42%), which missed. In that order CCSD(T), which lacks that Ti case, is off by 6%, 16%, elevenfold, eightfold and 21%. Four more cases have no calculated rate. Nearly all the rates are of silanes and germanes, and none is of Mo, W, Ru, Rh or Ir, nor of an exchange between centres, a silylation, an addition to an oxo or a transfer of O.", "In 47 random cases with a rate, most of them small, a separate search from other random starts gave one over ten times higher in 1 (2%), by 300,000 times, and over ten times lower in 2.", "DFT refines only the potential's lowest saddle for a stage, unless that fails. "], "molecules": {"Ir(acac)(CO)2": {"spin": "singlet", "reacting_bonds": ["Ir–O 2.04 Å, order 0.47; summed over that group's 2 donor atoms, 0.94"], "charges_e": ["Ir +0.09"], "dipole_D": 4.24, "symmetry_number": 2}, "HCOOH": {"spin": "singlet", "reacting_bonds": ["H–O 0.97 Å, order 0.95"], "dipole_D": 1.52, "symmetry_number": 1}, "Ir(HCOO)(CO)2": {"spin": "singlet", "reacting_bonds": ["Ir–O 2.12 Å, order 0.44; summed over that group's 2 donor atoms, 0.88"], "charges_e": ["Ir +0.12"], "dipole_D": 1.14, "symmetry_number": 2}, "Hacac": {"spin": "singlet", "reacting_bonds": ["H–O 1.01 Å, order 0.86"], "dipole_D": 3.23, "symmetry_number": 1}}, "reaction_enthalpy_at_298_K_kJ_mol": {"ωB97M-V": 48.8, "PW6B95-D3(BJ)": 49.7, "PBE0-D3(BJ)": 50.5, "r²SCAN-D4": 50.3, "range": "1.7 kJ/mol, 3% of their mean size", "signs": "agree"}, "of_which_zero_point_kJ_mol": -0.2, "reaction_entropy_at_298_K_J_mol_K": 14.0, "ωB97M-V_reaction_free_energy_at_1_bar_kJ_mol": {"100 °C": 43.1, "200 °C": 41.1, "300 °C": 39.1, "400 °C": 37.0}, "paths": [{"whole_spin": "singlet", "tries": 240, "path": "The lowest found. A lower one may exist.", "stages": [{"saddle_between": "the reactants' complex and the products' complex, by descents on the potential, whose saddle is like this one", "imaginary_mode_cm-1": "678i", "enthalpy_over_the_free_reactants_at_298_K_kJ_mol": {"ωB97M-V": 28.0, "PW6B95-D3(BJ)": 35.6, "PBE0-D3(BJ)": 26.1, "r²SCAN-D4": 19.1, "range": "16.5 kJ/mol, 61% of their mean size", "signs": "agree"}, "of_which_zero_point_kJ_mol": -8.9, "entropy_at_298_K_J_mol_K": -162.5, "parting": ["Ir–O 2.10 Å, order 0.35; summed over that group's 2 donor atoms, 0.38", "H–O 1.22 Å, order 0.49"], "forming": ["Ir–O 2.12 Å, order 0.35", "H–O 1.18 Å, order 0.53"], "charge_on_the_first_reactants_atoms_e": 0.05, "structure_Å": "Ir 0.00 0.00 0.00; C -1.18 -4.10 1.15; H -1.68 -4.23 0.18; H -0.17 -4.51 1.05; H -1.73 -4.66 1.92; C -1.08 -2.63 1.46; O -0.46 -1.96 0.58; C -1.64 -2.16 2.68; H -2.10 -2.91 3.32; C -1.51 -0.87 3.18; C -1.90 -0.55 4.60; H -1.02 -0.15 5.12; H -2.66 0.25 4.59; H -2.27 -1.42 5.14; O -1.06 0.11 2.46; C -1.36 -0.03 -1.23; O -2.22 -0.07 -1.99; C 0.58 1.60 -0.69; O 0.96 2.59 -1.11; O 1.68 -0.06 1.29; C 1.88 0.52 2.39; H 2.93 0.55 2.74; O 1.02 1.06 3.14; H -0.12 0.70 2.86"}], "lowest_complexes_found": [{"what": "the reactants' complex", "enthalpy_over_the_free_reactants_at_298_K_kJ_mol": {"ωB97M-V": -29.5, "PW6B95-D3(BJ)": -25.8, "PBE0-D3(BJ)": -29.9, "r²SCAN-D4": -29.6, "range": "4.1 kJ/mol, 14% of their mean size", "signs": "agree"}, "entropy_at_298_K_J_mol_K": -146.7, "parting": ["Ir–O 2.04 Å, order 0.46; summed over that group's 2 donor atoms, 0.87", "H–O 0.99 Å, order 0.91"], "forming": ["Ir–O 3.89 Å, order 0.00", "H–O 1.75 Å, order 0.05"], "charge_on_the_first_reactants_atoms_e": 0.08}]}], "rates": {"°C": [100, 200, 300, 400], "log10_rate_constant_cm3_per_molecule_and_s": {"ωB97M-V": [-18.9, -18.0, -17.3, -16.9], "PW6B95-D3(BJ)": [-20.0, -18.8, -18.0, -17.5], "PBE0-D3(BJ)": [-18.7, -17.8, -17.2, -16.7], "r²SCAN-D4": [-17.7, -17.0, -16.5, -16.2], "range": [2.3, 1.8, 1.5, 1.3]}, "ωB97M-V_log10_chance_per_collision": [-9.5, -8.6, -8.0, -7.5], "ωB97M-V_limited_at_300_°C_by": "a saddle", "ωB97M-V_tunnelling_factor_at_the_highest_saddle": [1.0, 1.0, 1.0, 1.0]}, "doubts": ["Some of these results are doubtful; see the notes after them."], "notes_on_the_results": {"doubts": ["DFT didn't confirm the potential's lowest saddle for a stage of the singlet path, so the one given is from its next, which was up to 39 kJ/mol higher."]}, "run_times": ["search over shapes, conformers and spins, with the learned potential OrbMol-v2, 4 runs (5 to 19 atoms): 21 to 107 s each on 4 vCPUs (AMD EPYC, Intel Xeon).", "ωB97X-D3(BJ) relaxations and vibrations, and single points in four functionals, in PySCF (19 atoms): 1,615 s on 16 vCPUs (AMD EPYC).", "ωB97X-D3(BJ) relaxations and vibrations, and single points in four functionals, in PySCF (5 atoms): 63 s on 4 vCPUs (AMD EPYC).", "ωB97X-D3(BJ) relaxations and vibrations, and single points in four functionals, in PySCF, 2 runs (9 to 15 atoms): 399 to 448 s each on 8 vCPUs (AMD EPYC).", "search for a reaction's path, with the learned potential OrbMol-v2, 3 runs (24 atoms): 810 to 1,334 s each on 16 vCPUs (AMD EPYC, Intel Xeon).", "ωB97X-D3(BJ) saddle search and vibrations, and single points in four functionals, in PySCF (24 atoms): 19,142 s on 16 vCPUs (AMD EPYC).", "ωB97X-D3(BJ) relaxation of a complex, its vibrations, and single points in four functionals, in PySCF (24 atoms): 5,325 s on 16 vCPUs (Intel Xeon)."]}